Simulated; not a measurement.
{"formula": "La2Pt3AlSn4", "space_group": "P-4m2", "property": "Bader charges", "method": {"name": "r²SCAN, with Bader's analysis of the density", "program": "our DFT code", "known_error": "In our tests on over 100 crystals, our DFT code's and VASP's mean charges of an element differed by 0.01 e in the median, and by about 0.3 e at most, in perchlorates, where our DFT code's match a calculation with all the electrons."}, "notes": ["Sites are numbered by element in the order of the structure's list, and are given only where an element's atoms differ by 0.05 e or more.", "A Bader charge is not an oxidation state: in a salt it's usually smaller, and in an alloy it also counts how the atoms share the space.", "Our own script averages the atoms' charges, and gives any maximum of the density on a bond between two like atoms of a non-metal or metalloid to those atoms.", "Electrons between the atoms, as in an electride, count as an atom's unless the density has a maximum there.", "The values leave out spin–orbit coupling."], "structure": {"cell": {"a": 4.489, "c": 11.334}, "sites": [["La", "2g", 0, 0.5, 0.2499], ["Pt", "1a", 0, 0, 0], ["Pt", "2g", 0, 0.5, 0.631], ["Al", "1b", 0.5, 0.5, 0], ["Sn", "1c", 0.5, 0.5, 0.5], ["Sn", "1d", 0, 0, 0.5], ["Sn", "2g", 0, 0.5, 0.8619]], "relaxed_in": "r²SCAN", "starting_structure": "a guess, made by putting other elements into a known structure and scaling its cell"}, "values": {"mean_charges_e": {"La": 1.6, "Pt": -1.48, "Al": 1.13, "Sn": 0.03}, "charges_of_unlike_sites_e": {"Pt1": -1.38, "Pt2": -1.53, "Sn1": 0.5, "Sn2": 0.51, "Sn3": -0.45}, "mean_basin_volumes_Å3": {"La": 23.1, "Pt": 26.5, "Al": 12.7, "Sn": 22.5}}, "ground_state": {"method": "r²SCAN", "program": "our DFT code", "energy_above_hull_meV_per_atom": 103, "magnetic_order": "none"}, "run_times": {"this_property": ["Our DFT code, r²SCAN single point with Bader charges (10 atoms, 384 k-points): 75 s on 4 vCPUs (Intel Xeon)."]}}